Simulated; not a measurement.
{"material": "P6₃/mmc V₂GaC(0001) on Pnma GdAlO₃(110)", "family": "metals on semiconductors and insulators", "design": {"substrate": "GdAlO3", "film": "V2GaC", "fit": 1}, "method": "One abrupt interface between two stoichiometric slabs in vacuum, at 0 K, with the film strained to the substrate. Indices are on the axes of each space group's standard setting. Each crystal was relaxed beforehand in r²SCAN+rVV10 in VASP. The learned potential PET-MAD ranked its faces and endings, and with D3 chose the arrangement, and but for magnetic metals and some other magnets set the film's thinning and inner displacements and each slab's far face, which DFT holds as they are. r²SCAN+rVV10 in our DFT code (PAW, 480 eV, dipole correction) relaxed up to 6 Å on each side of the interface, and the same atoms of each slab alone, for up to three pairs of endings. The values are those of the pair with the highest work of separation less the cost of its two cuts, which is the potential's less what the bare slabs gain in DFT. Band edges are those of the unstrained bulk crystals in HSE06, plus any spin–orbit shift from r²SCAN in VASP, lined up by the atoms' potentials in each slab's middle, and followed to the interface along any field there.", "check_against_measurements": {"summary": "The barriers were compared with published measurements on 249 pairs, whatever face was measured and with a pair's two barriers related by its measured gap, and were 0.45 eV off for electrons and 0.53 for holes (root mean square), with the largest misses on wide gaps. Their differences between two substrates under one metal beat predicting none, though for electrons only narrowly without the gaps of over 5 eV, but those between two metals on one substrate didn't: they were 0.44 eV off against 0.38, though 70% of those measured at 0.2 eV or more had the right sign. The works were compared with those of 62 pairs, mostly from liquid drops on ceramics or glass and then raised by 28% (the median by which the solid metals' calculated surface energies exceed their liquids' measured surface tensions), and were 0.76 J/m² too high on average, most of all on nitrides, SiC and diamond, and their differences were worse than predicting none (1.04 against 0.54 J/m²). The dipole is unchecked. Where two metals' barriers were calculated to differ by 0.65 eV or more, the measured difference was typically a third of that, so a ranking of metals is the calculation's, and may not hold in real contacts. The 25 electron barriers that were calculated at 0.6 eV or less, with 1.5 eV or more for holes, were 0.5 eV too low on average. About a fifth of the library was added after this comparison: most of its magnets, ordered alloys and semimetals, every crystal of over 24 atoms, and those with Pr, Nd or a noble gas. Eleven electron barriers with those metals, seven of them Cr's, were then 0.77 eV off, or 0.43 without Cr on BN, which was 2.2 eV too low. Three more were stopped unfinished.", "properties": {"electron barrier": {"bar": "missed, with an error in a change of substrate of 0.63 eV, against a bar of 0.40 and 1.31 for predicting no change", "least_change_taken_as_resolved": "0.65 eV"}, "hole barrier": {"bar": "missed, with an error in a change of substrate of 0.80 eV, against a bar of 0.40 and 1.71 for predicting no change", "least_change_taken_as_resolved": "0.8 eV"}}, "failed": {"a barrier's change between two metals on one substrate": "an error of 0.44 eV, against a bar of 0.40 and 0.38 for predicting no change", "work of separation": "an error in a change of 1.04 J/m², against a bar of 0.45 and 0.54 for predicting no change"}}, "known_limit": "Against measurements of liquid metals on crystals with a gap, this method's works of separation did worse than predicting no change. They are those of ideal, clean faces, and can be many times the measured ones, above all on diamond, SiC and nitrides. Where our DFT code holds a lanthanide's 4f shell in the core, it uses pslibrary's PAW files with an added f projector. That projector was set by agreement with VASP, so a repeat in VASP isn't wholly independent.", "warnings": ["The 4f electrons of Gd are held in the core, as for a trivalent atom, by pslibrary's PAW files with an added f projector that was set by agreement with VASP.", "Nothing tests how far the two crystals would react in time, or whether this interface could be grown. Other faces, endings or oxygen contents can give very different values."], "caution": "Some of these results are doubtful; see the notes after them.", "substrate": {"formula": "GdAlO3", "space_group": "Pnma", "lattice_lengths_A": [5.278, 7.403, 5.214], "face": "(110)", "cells_in_the_ending": 1, "outer_planes_before_relaxing": "GdO₂, O at 0.4 Å, Al₂ at 1.1 Å, GdO₂ at 2.0 Å (the cut goes through a plane of Gd₂O₅, and leaves it partly filled, with GdO₂)", "on_the_relaxed_bare_face": "each element's outermost atom lies at a depth of 0.0 Å for O, 0.1 Å for Gd and 1.0 Å for Al", "hse06_gap_eV": 6.84, "r2scan_rvv10_gap_without_spin_orbit_coupling_eV": 5.81, "spin_orbit_coupling_included": true, "bare_ionisation_energy_eV": 7.55, "bare_electron_affinity_eV": 0.71}, "film": {"formula": "V2GaC", "space_group": "P6_3/mmc", "lattice_lengths_A": [2.912, 2.912, 12.758], "face": "(0001)", "cells_in_the_ending": 1, "outer_planes_before_relaxing": "V, C at 1.1 Å, V at 2.2 Å", "on_the_relaxed_bare_face": "each element's outermost atom lies at a depth of 0.0 Å for V, 1.0 Å for C and 4.1 Å for Ga", "note": "The lattice lengths are the unstrained crystal's, and the bare levels the strained film's.", "bare_work_function_eV": 4.79}, "fit": "6 cells of V₂GaC(0001) on 1 of GdAlO₃(110), with [1-100] along [001], in 47.4 Å² and 138 atoms; the film is strained by +4.1% and +3.4% in the plane and −3.1% along its normal", "values": {"electron_barrier_eV": 2.6, "hole_barrier_eV": 4.24, "work_of_separation_J_per_m2": 1.99, "shortest_distance_across_A": 1.96, "interface_dipole_eV": 1.48}, "standard_errors": {}, "definitions": {"electron_barrier_eV": "The substrate's conduction edge less the Fermi level.", "hole_barrier_eV": "The Fermi level less the substrate's valence edge.", "work_of_separation_J_per_m2": "The energy to part the interface into two relaxed slabs, with the film still strained.", "shortest_distance_across_A": "The shortest distance between an atom of the substrate and one of the film.", "interface_dipole_eV": "How far joining raises the film's levels against the substrate's, from where a common vacuum level puts them."}, "search": ["the learned potential PET-MAD, with D3's dispersion, relaxed 64 placings of 4 pairs of endings, and has a work of separation of 2.36 J/m² for this one", "GdAlO₃ ends, before relaxing and in one cell of its face, in GdO₂, O at 0.4 Å, Al₂ at 1.1 Å, GdO₂ at 2.0 Å (the cut goes through a plane of Gd₂O₅, and leaves it partly filled, with GdO₂)", "V₂GaC ends, before relaxing and in one cell of its face, in V, C at 1.1 Å, V at 2.2 Å", "the potential has no spin, and was given Y in place of Gd"], "other_endings": ["in the same DFT with GdAlO₃ ending in GdO₂, O at 0.5 Å, Al₂ at 1.2 Å, GdO₂ at 2.1 Å (the cut goes through a plane of Gd₂O₄, and leaves it partly filled, with GdO₂), which ranks 0.30 J/m² behind: electron barrier 2.67 eV, hole barrier 4.16 eV, dipole +1.54 eV and work of separation 1.73 J/m², with a bare ionisation energy of 7.42 eV for GdAlO₃ and V–O nearest across (its joined cell's furthest atom, of Gd, moved 0.66 Å)", "in the same DFT with V₂GaC ending in Ga, V at 2.1 Å, which ranks 0.40 J/m² behind: electron barrier 3.32 eV, hole barrier 3.51 eV, dipole +0.25 eV and work of separation 1.58 J/m², with a bare work function of 4.28 eV for V₂GaC and Ga–O nearest across (its joined cell's furthest atom, of Ga, moved 0.85 Å)"], "bonding": "shortest distance across 1.96 Å (V–O, the film's atom first); contacts within 1.17 times their covalent radii and 0.7 Å of both atoms' shortest: V–O 12.7 per nm² at 1.96–2.26 Å, V–Gd 4.2 per nm² at 2.73–2.79 Å, V–Al 2.1 per nm² at 2.93 Å", "structure": {"cell_A": [[5.214, 0.0, 0.0], [0.0, 9.092, 0.0], [0.0, 0.0, 44.8]], "symbols": "O O Gd O Al Al O Gd O O O O Gd O Al Al O Gd O O O O Gd O Al Al O Gd O O O O Gd O Al Al O Gd O O O O Gd O Al Al O Gd O O O O Gd O Al Al O Gd O O O O Gd O Al Al O Gd O O O O Gd O Al Al O Gd O O O O Gd O Al Al O Gd O O Ga V C V Ga V C V Ga V C V Ga V C V Ga V C V Ga V C V Ga V C V Ga V C V Ga V C V Ga V C V Ga V C V Ga V C V", "substrate_atoms": 90, "positions_from_the_learned_potential_A": [[2.15, 6.43, 6.86], [4.35, 8.2, 7.09], [0.06, 6.23, 7.08], [4.23, 4.19, 7.1], [0.04, 3.31, 8.17], [2.82, 7.65, 7.96], [1.37, 2.19, 8.43], [5.2, 0.27, 8.77], [0.62, 4.81, 8.95], [3.77, 6.53, 9.05], [1.12, 7.44, 9.03], [2.98, 0.07, 9.07], [2.8, 4.57, 8.97], [4.08, 2.55, 9.29], [2.53, 1.66, 9.97], [0.06, 6.21, 10.11], [1.05, 0.78, 10.77], [2.54, 7.87, 10.95], [2.14, 3.25, 10.92], [4.17, 5.0, 11.09], [1.52, 5.87, 11.2], [4.77, 7.63, 11.23], [5.14, 2.98, 11.37], [3.67, 1.04, 11.46], [5.19, 0.1, 12.19], [2.61, 4.67, 12.14], [1.49, 8.29, 12.93], [0.05, 6.28, 13.08], [0.4, 1.66, 13.19], [3.73, 3.53, 13.24], [1.12, 4.24, 13.28], [3.0, 6.11, 13.33], [2.66, 1.48, 13.44], [4.1, 8.56, 13.59], [2.61, 7.66, 14.33], [0.0, 3.11, 14.33], [1.12, 6.76, 15.08], [2.56, 4.75, 15.23], [2.21, 0.12, 15.34], [4.1, 1.99, 15.39], [1.49, 2.7, 15.43], [4.82, 4.57, 15.48], [5.16, 9.04, 15.58], [3.73, 7.03, 15.74], [0.0, 6.13, 16.48], [2.61, 1.58, 16.48], [1.49, 5.23, 17.23], [0.05, 3.21, 17.38], [0.4, 7.68, 17.49], [3.73, 0.46, 17.54], [1.12, 1.17, 17.58], [3.0, 3.04, 17.62], [2.66, 7.51, 17.73], [4.1, 5.5, 17.89], [2.61, 4.6, 18.63], [0.0, 0.05, 18.63], [1.12, 3.7, 19.38], [2.56, 1.68, 19.53], [2.21, 6.15, 19.64], [4.1, 8.02, 19.69], [1.49, 8.73, 19.73], [4.82, 1.51, 19.77], [5.16, 5.98, 19.88], [3.73, 3.96, 20.04], [0.02, 3.08, 20.78], [2.6, 7.6, 20.76], [1.55, 2.16, 21.52], [0.05, 0.21, 21.65], [0.46, 4.66, 21.71], [3.69, 6.43, 21.82], [1.09, 7.25, 21.87], [3.03, 9.07, 21.92], [2.68, 4.38, 22.04], [4.16, 2.43, 22.26], [2.63, 1.52, 23.0], [0.01, 6.05, 22.81], [1.09, 0.63, 23.7], [2.55, 7.77, 23.74], [2.17, 3.07, 23.94], [4.18, 4.8, 23.99], [1.62, 5.66, 23.97], [4.73, 7.47, 24.01], [5.14, 2.71, 24.4], [3.77, 0.8, 24.36], [0.01, 8.99, 25.06], [2.61, 4.39, 25.1], [1.45, 7.93, 25.65], [0.1, 6.06, 25.57], [0.95, 4.05, 26.17], [3.21, 5.56, 26.42], [3.21, 8.43, 37.94], [4.09, 0.85, 35.91], [4.96, 8.43, 34.86], [3.22, 8.43, 33.81], [4.11, 0.87, 31.74], [3.18, 8.53, 29.65], [4.93, 8.48, 28.64], [4.15, 0.87, 27.48], [3.21, 2.37, 37.94], [4.09, 3.88, 35.91], [4.96, 2.37, 34.86], [3.22, 2.37, 33.81], [4.1, 3.8, 31.76], [3.25, 2.3, 29.62], [4.98, 2.37, 28.54], [4.1, 3.91, 27.57], [0.6, 0.85, 37.94], [1.48, 2.36, 35.91], [2.35, 0.85, 34.86], [0.61, 0.85, 33.81], [1.5, 2.33, 31.74], [0.64, 0.89, 29.61], [2.33, 0.86, 28.42], [1.5, 2.48, 27.51], [3.21, 5.4, 37.94], [4.09, 6.91, 35.91], [4.96, 5.4, 34.86], [3.22, 5.4, 33.81], [4.06, 6.97, 31.77], [3.24, 5.36, 29.8], [4.99, 5.39, 28.72], [4.0, 6.9, 27.83], [0.6, 3.88, 37.94], [1.48, 5.4, 35.91], [2.35, 3.88, 34.86], [0.61, 3.88, 33.81], [1.46, 5.38, 31.78], [0.61, 3.84, 29.7], [2.41, 3.83, 28.72], [1.65, 5.38, 27.81], [0.6, 6.91, 37.94], [1.48, 8.43, 35.91], [2.35, 6.91, 34.86], [0.61, 6.91, 33.81], [1.48, 8.49, 31.75], [0.59, 6.95, 29.75], [2.29, 6.98, 28.76], [1.37, 8.38, 27.51]], "relaxed_positions_A": [[2.15, 6.43, 6.86], [4.35, 8.2, 7.09], [0.06, 6.23, 7.08], [4.23, 4.19, 7.1], [0.04, 3.31, 8.17], [2.82, 7.65, 7.96], [1.37, 2.19, 8.43], [5.2, 0.27, 8.77], [0.62, 4.81, 8.95], [3.77, 6.53, 9.05], [1.12, 7.44, 9.03], [2.98, 0.07, 9.07], [2.8, 4.57, 8.97], [4.08, 2.55, 9.29], [2.53, 1.66, 9.97], [0.06, 6.21, 10.11], [1.05, 0.78, 10.77], [2.54, 7.87, 10.95], [2.14, 3.25, 10.92], [4.17, 5.0, 11.09], [1.52, 5.87, 11.2], [4.77, 7.63, 11.23], [5.14, 2.98, 11.37], [3.67, 1.04, 11.46], [5.19, 0.1, 12.19], [2.61, 4.67, 12.14], [1.49, 8.29, 12.93], [0.05, 6.28, 13.08], [0.4, 1.66, 13.19], [3.73, 3.53, 13.24], [1.12, 4.24, 13.28], [3.0, 6.11, 13.33], [2.66, 1.48, 13.44], [4.1, 8.56, 13.59], [2.61, 7.66, 14.33], [0.0, 3.11, 14.33], [1.12, 6.76, 15.08], [2.56, 4.75, 15.23], [2.21, 0.12, 15.34], [4.1, 1.99, 15.39], [1.49, 2.7, 15.43], [4.82, 4.57, 15.48], [5.16, 9.04, 15.58], [3.73, 7.03, 15.74], [0.0, 6.13, 16.48], [2.61, 1.58, 16.48], [1.49, 5.23, 17.23], [0.05, 3.21, 17.38], [0.4, 7.68, 17.49], [3.73, 0.46, 17.54], [1.12, 1.17, 17.58], [3.0, 3.04, 17.62], [2.66, 7.51, 17.73], [4.1, 5.5, 17.89], [2.61, 4.6, 18.63], [0.0, 0.05, 18.63], [1.12, 3.7, 19.38], [2.56, 1.68, 19.53], [2.21, 6.15, 19.64], [4.1, 8.02, 19.69], [1.49, 8.73, 19.73], [4.82, 1.51, 19.77], [5.16, 5.98, 19.88], [3.73, 3.96, 20.04], [0.01, 3.07, 20.8], [2.6, 7.61, 20.77], [1.51, 2.17, 21.55], [0.05, 0.18, 21.7], [0.42, 4.64, 21.75], [3.72, 6.46, 21.83], [1.11, 7.22, 21.87], [2.99, 9.09, 21.91], [2.67, 4.4, 22.05], [4.13, 2.44, 22.24], [2.63, 1.53, 23.0], [0.02, 6.06, 22.84], [1.13, 0.65, 23.74], [2.56, 7.79, 23.81], [2.2, 3.07, 23.97], [4.14, 4.83, 24.03], [1.6, 5.64, 23.99], [4.79, 7.51, 23.99], [5.14, 2.74, 24.37], [3.81, 0.81, 24.31], [0.02, 9.01, 25.09], [2.55, 4.44, 25.09], [1.43, 7.97, 25.72], [0.08, 6.08, 25.65], [0.99, 4.04, 26.21], [3.16, 5.53, 26.46], [3.19, 8.47, 38.0], [4.07, 0.89, 35.98], [4.94, 8.47, 34.93], [3.2, 8.47, 33.88], [4.09, 0.9, 31.83], [3.18, 8.56, 29.76], [4.93, 8.5, 28.73], [4.08, 0.89, 27.61], [3.19, 2.41, 38.0], [4.07, 3.92, 35.98], [4.94, 2.41, 34.93], [3.2, 2.41, 33.88], [4.06, 3.86, 31.86], [3.22, 2.36, 29.73], [4.95, 2.4, 28.63], [4.03, 3.97, 27.74], [0.58, 0.89, 38.0], [1.46, 2.41, 35.98], [2.33, 0.89, 34.93], [0.59, 0.89, 33.88], [1.48, 2.38, 31.83], [0.61, 0.92, 29.71], [2.29, 0.89, 28.57], [1.48, 2.52, 27.64], [3.19, 5.44, 38.0], [4.07, 6.95, 35.98], [4.94, 5.44, 34.93], [3.2, 5.44, 33.88], [4.04, 7.0, 31.86], [3.2, 5.42, 29.88], [4.96, 5.45, 28.8], [3.98, 6.96, 27.89], [0.58, 3.92, 38.0], [1.46, 5.44, 35.98], [2.33, 3.92, 34.93], [0.59, 3.92, 33.88], [1.42, 5.43, 31.86], [0.57, 3.88, 29.8], [2.36, 3.87, 28.83], [1.59, 5.41, 27.9], [0.58, 6.95, 38.0], [1.46, 8.47, 35.98], [2.33, 6.95, 34.93], [0.59, 6.95, 33.88], [1.46, 8.52, 31.84], [0.57, 6.99, 29.84], [2.27, 7.02, 28.84], [1.39, 8.4, 27.63]], "largest_force_eV_per_A": 0.041}, "notes_on_the_results": {"warnings": ["GdAlO₃'s bare levels, and so the dipole, are those of its partly filled plane, and may be far from a real surface's. So may the line-up, where the crystals hardly bond."]}, "run_times": ["structure search with the learned potential PET-MAD and D3 (138 atoms): 833 s on 16 vCPUs (AMD EPYC).", "r²SCAN+rVV10 potentials and edges of a bulk crystal in our DFT code (20 atoms): 5 s on 16 vCPUs (AMD EPYC).", "HSE06 band edges of a bulk crystal in our DFT code (20 atoms): 28 s on 16 vCPUs (AMD EPYC).", "r²SCAN+rVV10 relaxation of a slab in our DFT code, 5 runs (90 to 138 atoms): 172 to 3,279 s each on 16 vCPUs (AMD EPYC, Intel Xeon).", "r²SCAN+rVV10 single point of a slab in our DFT code, 5 runs (90 to 138 atoms): 259 to 3,636 s each on 16 vCPUs (Intel Xeon).", "r²SCAN+rVV10 relaxation of a slab in our DFT code, 2 runs (48 atoms): 34 to 62 s each on 16 vCPUs (Intel Xeon).", "r²SCAN+rVV10 single point of a slab in our DFT code, 2 runs (48 atoms): 21 to 83 s each on 16 vCPUs (Intel Xeon)."]}